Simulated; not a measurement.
{"property": "segregation of a dopant, solute or vacancy to a planar fault", "host": "C", "host_structure": "diamond-cubic", "fault": "intrinsic stacking fault on (1 1 1)", "guest": "As on a site of C, at a charge of +1", "series": ["Guests on sites of C at the intrinsic stacking fault on (1 1 1) in diamond-cubic C"], "definition": "A segregation energy is that of the cell with the guest at a site, less that with it at the reference, 10.6 Å from the fault's middle. A negative one means that the fault binds the guest. The cell has a uniform background of opposite charge, and no free carriers. The record is for this charge alone, which needn't be the stable one.", "method": "r²SCAN in VASP 6.6.1, with plane waves and PAW, in a fixed periodic cell of 264 sites, in which the faults lie 23 Å apart and the guest 8.7 Å from its images. The learned potential PET-MAD, which knows no charge, relaxed 24 starts, with the guest or its neighbours pushed off each site. r²SCAN relaxed every atom, from each ideal site, shaken and without symmetry. It took the PAW files C and As, and our own optimiser moved the atoms. Any Bader charges are critic2's, on VASP's grid, and any moments are within the PAW spheres. The plane waves had a cutoff of 500 eV, with Gaussian smearing of 0.01 eV, and energies are taken to zero width. The k-mesh was 3×3×1, shifted off Γ. Each final structure was run with and without spin, unless it had closed shells and a gap of over 0.4 eV, and the lower state kept. HSE06 and PBEsol repeated the main sites as single points on r²SCAN's structures, at 500 and 500 eV. The structures were scaled by 0.998 for PBEsol, which brings the pure host to that functional's own volume. HSE06 began from r²SCAN's spin, at the one k-point (¼, ¼, ¼) and with a coarser grid for the orbitals, and its energies add r²SCAN's change from those to its own mesh and grid. There is no spin–orbit coupling, and no vibration or temperature. Neighbours are listed out to 1.88 Å, or to 1.22 times the nearest one's distance if that is more. The clean fault's and the perfect crystal's values are from smaller cells, with their own meshes and cutoffs. VASP's warning BRMIX is harmless where it comes from starting a charged cell with neutral atoms' densities.", "known_errors": "No segregation energy has been checked against a measurement. Wider or longer cells moved ten guests' energies by 0.003 eV (3%) on average, and at most by 0.019. A search with about three times the starts, and harder shakes, changed one of 32 cases drawn at random by over 0.01 eV: an interstitial H, by 0.08. None of those guests had a lone pair. Any checks and tests that are quoted were made in another program, our DFT code, on like cells. On 33 cases in semiconductors, the two programs' segregation energies differed on average by 0.005 eV (2%) in r²SCAN and 0.004 (2%) in HSE06, and at most by 0.04 of 1.5 eV.", "segregation_energy_on_the_site_nearest_the_fault's_middle_eV": {"r2SCAN": -0.452, "HSE06": -0.428, "PBEsol": -0.438}, "agreement": "The methods agree on the sign. They span 0.024, or 5% of their mean size.", "sites": [{"height_ang": -0.26, "segregation_energy_eV": {"r2SCAN": -0.452, "HSE06": -0.428, "PBEsol": -0.438}, "r2SCAN": {"without_the_guest": {"stacking": "hexagonal", "neighbours_ang": "3 C at 1.545, 1 C at 1.564"}, "neighbours_ang": "3 C at 1.774, 1 C at 1.782", "move_off_the_site_ang": 0.01, "bader_charge_e": 1.6, "gap_on_a_mesh_that_misses_the_band_edges_eV": 4.13}}, {"height_ang": -1.82, "segregation_energy_eV": {"r2SCAN": -0.269, "HSE06": -0.256, "PBEsol": -0.265}, "r2SCAN": {"without_the_guest": {"stacking": "hexagonal", "neighbours_ang": "3 C at 1.543, 1 C at 1.564"}, "neighbours_ang": "3 C at 1.769, 1 C at 1.777", "move_off_the_site_ang": 0.01, "bader_charge_e": 1.6, "gap_on_a_mesh_that_misses_the_band_edges_eV": 4.09}}, {"height_ang": -2.34, "segregation_energy_eV": {"r2SCAN": -0.169}, "r2SCAN": {"without_the_guest": {"stacking": "cubic", "neighbours_ang": "4 C at 1.542"}, "neighbours_ang": "4 C at 1.770", "move_off_the_site_ang": 0.0, "bader_charge_e": 1.7, "gap_on_a_mesh_that_misses_the_band_edges_eV": 4.12}}, {"height_ang": -3.88, "segregation_energy_eV": {"r2SCAN": 0.014}, "r2SCAN": {"without_the_guest": {"stacking": "cubic", "neighbours_ang": "4 C at 1.541"}, "neighbours_ang": "4 C at 1.765", "move_off_the_site_ang": 0.0, "bader_charge_e": 1.6, "gap_on_a_mesh_that_misses_the_band_edges_eV": 4.05}}, {"height_ang": -10.05, "segregation_energy_eV": {"r2SCAN": 0.0}, "r2SCAN": {"without_the_guest": {"stacking": "cubic", "neighbours_ang": "4 C at 1.542"}, "neighbours_ang": "4 C at 1.767", "move_off_the_site_ang": 0.0, "bader_charge_e": 1.6, "gap_on_a_mesh_that_misses_the_band_edges_eV": 3.85}}, {"height_ang": 10.57, "role": "the reference", "stands_at_eV": 0.0, "r2SCAN": {"without_the_guest": {"stacking": "cubic", "neighbours_ang": "4 C at 1.542"}, "neighbours_ang": "4 C at 1.767", "move_off_the_site_ang": 0.0, "bader_charge_e": 1.6, "gap_on_a_mesh_that_misses_the_band_edges_eV": 3.84}}], "clean_fault_r2SCAN": {"energy_mJ_per_m2": 287, "expansion_along_the_normal_ang": 0.058, "volume_for_each_site_ang3": 5.66}, "perfect_crystal_r2SCAN": {"space_group": "Fd-3m (227)", "unstrained_cell_to_which_the_indices_refer": {"a_ang": 3.561, "b_ang": 3.561, "c_ang": 3.561, "alpha": 90.0, "beta": 90.0, "gamma": 90.0}, "bulk_modulus_at_fixed_shape_and_sites_GPa": 452, "unstrained_gap_on_its_own_denser_mesh_eV": 4.36}, "structures_r2SCAN": {"about": "The atoms are those nearest the guest, in Å from it, with z along the fault's normal.", "cell_ang": [[7.554, -4.361, 0.0], [0.0, 8.722, 0.0], [0.0, 0.0, 22.672]], "at_a_height_of_-0.26_ang": ["As 0.000 0.000 0.000", "C -1.443 0.833 0.608", "C 1.443 0.833 0.608", "C 0.000 -1.666 0.608", "C 0.000 0.000 -1.782", "C 1.299 2.224 0.016", "C 2.575 0.013 0.016", "C -1.276 -2.237 0.016", "C 1.276 -2.237 0.016", "C -2.575 0.013 0.016", "C -1.299 2.223 0.016", "C 1.282 0.740 -2.136", "C 0.000 -1.481 -2.136", "C -1.282 0.740 -2.136", "C 1.298 0.749 2.143", "C 0.000 -1.498 2.143", "C -1.297 0.749 2.142", "C 0.000 0.000 2.620"], "at_the_reference": ["As 0.000 0.000 0.000", "C 1.440 0.831 -0.596", "C 0.000 -1.662 -0.596", "C -1.440 0.831 -0.596", "C 0.000 0.000 1.769", "C 1.296 2.224 -0.010", "C 2.574 0.011 -0.010", "C -1.279 -2.234 -0.010", "C 1.278 -2.234 -0.010", "C -2.574 0.011 -0.010", "C -1.296 2.224 -0.010", "C -1.282 -0.740 2.117", "C 1.282 -0.740 2.117", "C 0.000 1.480 2.117", "C 1.295 0.748 -2.111", "C 0.000 -1.496 -2.111", "C -1.296 0.748 -2.111"]}, "run_times": ["r²SCAN relaxation of the perfect crystal, in VASP (2 atoms): 87 s on 16 vCPUs (AMD EPYC).", "r²SCAN relaxation of a fault, with single points of it and of the perfect crystal, in VASP (22 atoms): 213 s on 32 vCPUs (AMD EPYC).", "a search of a guest's sites and forms on the learned potential PET-MAD (264 atoms): 223 s on 16 vCPUs (Intel Xeon).", "r²SCAN runs of the wide cell without a guest, in VASP, 2 runs (264 atoms): 1,034 to 15,160 s each on 32 vCPUs (AMD EPYC).", "r²SCAN relaxation and single point of a guest at one site, in VASP, 6 runs (264 atoms): 7,260 to 17,768 s each on 32 vCPUs (AMD EPYC, Intel Xeon).", "HSE06 single points on r²SCAN's structures, in VASP, 3 runs (264 atoms): 1,670 to 1,896 s each on 32 vCPUs (AMD EPYC).", "PBEsol search for the perfect crystal's volume, in VASP (2 atoms): 15 s on 16 vCPUs (AMD EPYC).", "PBEsol single points on r²SCAN's structures, in VASP, 3 runs (264 atoms): 428 to 665 s each on 32 vCPUs (AMD EPYC, Intel Xeon)."]}